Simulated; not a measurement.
{"formula": "CaIr6Ge3Si", "space_group": "P-6m2", "property": "orbital make-up of the electronic states", "method": {"name": "r²SCAN, with Löwdin's projections of the states", "program": "our DFT code", "known_error": "In our tests on 61 crystals, our DFT code and VASP agreed within 0.05 eV on a centre and 1 point on a share nine times in ten, but another choice of orbitals often changes a share by 10 to 60% of itself, and typically moves a centre by 0.1 eV, or by 0.3 for an early metal's d and 0.7 for a metal's p."}, "notes": ["Our DFT code projects the states on free atoms' orbitals, made orthogonal by Löwdin's method, and our own script averages over energy, so counts and shares are approximate.", "A shell's centre is the mean energy of the middle 80% of its filled states, over all its element's atoms, and its marks are the means around their 10% and 90% points. Its count includes its share of the bonds, so a formally empty shell has one too.", "Energies are from the Fermi level, and states are counted down to −12 eV, or −17 for Ge 4s, Ge 4p and Si 3p. A shell may have gaps between its marks, so its centre is a mean and needn't be a level. Weight in a distant band can pull a mark far out, and the centre too.", "Densities of states are of both spins, and are converged to about 5%, except beside narrow peaks and in dips. Those at the Fermi level are averaged over about 0.1 eV, so beside a steep edge they take in its tail.", "The rest of the states lies in shells that aren't named, such as most elements' outer s, or in no orbital, as between the atoms. Most metals' empty p shells aren't projected on, so their neighbours' counts and shares take in part of that weight.", "The empty d shell of Ca is projected on for the shares, and not for the counts.", "The d shell of Ca is wide enough to take in part of the neighbours' states, so its weight at the Fermi level can be too high.", "These states are calculated without spin–orbit coupling, which would split Ir 5d."], "values": {"filled_shells": {"Ir 5d": {"electrons_per_atom": 8.1, "centre_eV": -3.19, "lower_mark_eV": -6.1, "upper_mark_eV": -1.1}, "Ge 4s": {"electrons_per_atom": 1.4, "centre_eV": -9.67, "lower_mark_eV": -11.7, "upper_mark_eV": -4.1}, "Ge 4p": {"electrons_per_atom": 2.9, "centre_eV": -4.39, "lower_mark_eV": -7.6, "upper_mark_eV": -1.4}, "Si 3p": {"electrons_per_atom": 2.7, "centre_eV": -5.6, "lower_mark_eV": -7.6, "upper_mark_eV": -2.2}}, "states_at_the_fermi_level_per_eV_per_atom": 0.31, "mean_states_per_eV_per_atom_in_ranges_from_the_fermi_level": {"−1.5 to 0 eV": 0.69, "−0.3 to 0 eV": 0.37, "0 to 0.3 eV": 0.35, "0 to 1.5 eV": 0.33}, "shares_at_the_fermi_level_percent": {"Ir 5d": 69, "Ge 4p": 12, "Ca 3d": 5, "Si 3p": 3, "Ge 4s": 3, "the rest": 9}, "states_at_the_fermi_level_per_eV_per_atom_of_its_element": {"Ca 3d": 0.16, "Ir 5d": 0.39, "Ge 4s": 0.031, "Ge 4p": 0.14, "Si 3p": 0.1}}, "structure": {"cell": {"a": 7.134, "c": 3.839}, "sites": [["Ca", "1a", 0, 0, 0], ["Ir", "3j", 0.5308, 0.4692, 0], ["Ir", "3k", 0.2032, 0.7968, 0.5], ["Ge", "3k", 0.8069, 0.1931, 0.5], ["Si", "1c", "1/3", "2/3", 0]], "relaxed_in": "r²SCAN", "starting_structure": "a guess, made by putting other elements into another crystal's structure, and relaxing or resizing it with learned potentials"}, "ground_state": {"method": "r²SCAN", "program": "our DFT code", "energy_above_hull_meV_per_atom": 0, "magnetic_order": "none"}, "notes_on_the_results": {"notes": ["Within 1.5 eV of the Fermi level the density of states, per eV and atom and averaged over about 0.1 eV, is highest (1.39) at the lower end of that range. Within 1.5 eV of the Fermi level it is lowest (0.27) at +0.75 eV."]}, "run_times": {"this_property": ["Our DFT code, r²SCAN single point with density of states, 2 runs (11 atoms, 324 k-points, 2,057-point k-mesh for the density of states): 27 to 29 s each on 16 vCPUs (AMD EPYC).", "Of these, the runs added for the analysis of the shells (methods run: r²SCAN) used 7.2 vCPU-minutes.", "Of these, the runs added for the analysis of the Fermi level (methods run: r²SCAN) used 7.7 vCPU-minutes.", "A calculation may also rest on runs that weren't added for it."]}}